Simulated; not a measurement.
{"formula": "NH4SbO2", "space_group": "P2_1/c", "property": "Bader charges", "method": {"name": "r²SCAN+rVV10, with Bader's analysis of the density", "program": "our DFT code", "known_error": "In our tests on over 100 crystals, our DFT code's and VASP's mean charges of an element differed by 0.01 e in the median, and by about 0.3 e at most, in perchlorates, where our DFT code's match a calculation with all the electrons."}, "notes": ["A Bader charge is not an oxidation state: in a salt it's usually smaller, and in an alloy it also counts how the atoms share the space.", "Our own script averages the atoms' charges, and gives any maximum of the density on a bond between two like atoms of a non-metal or metalloid to those atoms.", "The values leave out spin–orbit coupling.", "The remaining notes are on the crystal's structure and ground state.", "The gap in r²SCAN+rVV10 is typically 20 to 30% too narrow, by our tests."], "structure": {"cell": {"a": 5.283, "b": 4.773, "c": 12.63, "beta": 92.69}, "sites": [["N", "4e", 0.2472, 0.2466, 0.005], ["H", "4e", 0.0916, 0.2489, 0.0525], ["H", "4e", 0.2417, 0.0633, 0.9586], ["H", "4e", 0.2407, 0.0736, 0.4563], ["H", "4e", 0.4148, 0.2495, 0.0508], ["Sb", "4e", 0.2645, 0.724, 0.2485], ["O", "4e", 0.2336, 0.7438, 0.8985], ["O", "4e", 0.3696, 0.1786, 0.7519]], "relaxed_in": "r²SCAN+rVV10", "starting_structure": "a guess, made by putting other elements into another crystal's structure, and relaxing or resizing it with learned potentials"}, "values": {"mean_charges_e": {"N": -1.27, "H": 0.5, "Sb": 1.85, "O": -1.3}, "mean_basin_volumes_Å3": {"N": 16.1, "H": 2.3, "Sb": 22.8, "O": 15.7}}, "ground_state": {"method": "r²SCAN+rVV10", "program": "our DFT code", "energy_above_hull_meV_per_atom": 0, "magnetic_order": "none"}, "run_times": {"this_property": ["Our DFT code, r²SCAN+rVV10 single point with Bader charges (32 atoms, 120 k-points): 27 s on 16 vCPUs (Intel Xeon)."]}}